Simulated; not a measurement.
{"subject": "Segregation of Zr to the Σ5 (210)[001] symmetric tilt boundary of Rh (fcc)", "series": ["Guests at the Σ5 (210)[001] symmetric tilt boundary of Rh (fcc), in which the guest changes", "Zr at the grain boundaries of Rh (fcc), in which the boundary changes", "Zr at the Σ5 (210)[001] symmetric tilt boundary of fcc metals, in which the host changes"], "method": "Plane-wave PAW r²SCAN, at a cutoff of 450 eV, with no spin–orbit coupling, zero-point energy or entropy. The periodic cell has 150 sites and one guest for every 0.81 nm² of the boundary, 8.5 Å from its images. Its size is fixed, and its second boundary, whose atoms are held, is 13.1 Å away. The learned potential PET-MAD proposed forms at the boundary from 24 starts. r²SCAN relaxed 6 of those forms, mostly the likeliest to be lowest. The perfect crystal, in a cell of 108 sites, was searched likewise. The starts had the guest both on sites and in holes, and an atom that it replaces goes to the perfect crystal. A guest beside a vacancy wasn't tried, and a large one may lie lower there. Relaxations ran to 0.015 eV/Å, looser than the program's default, on 5 k-points with a Gaussian smearing of 0.25 eV. Each energy is a single point on 25 k-points, at a smearing of 0.15 eV, with a search for lower electronic states, extrapolated to no smearing. In those the program solves a few k-points and interpolates to the rest, which isn't its default, and the search's trials take a coarser mesh. The other cells' meshes are about as dense. The other methods are such single points on r²SCAN's lowest structures, scaled to their own volume of Rh: PBEsol (360 eV, lengths × 0.9943) and RPBE (360 eV, lengths × 1.0142). Neighbours are an element's atoms up to 1.25 times as far as its nearest. A segregation energy is a form's energy less that of the guest's lowest form in the perfect crystal, so a negative one means that the boundary binds it. Whether the guest would dissolve or precipitate isn't tested.", "known_errors": "In our tests on 14 cases in metals, twice the area moved the lowest segregation energy by 0.04 eV on average (6% of the mean size, and at most 0.20 eV), and the change in the work of separation by 0.05 eV on average (5% of the mean size, and at most 0.39 eV). Harder searches on other potentials found a form over 0.05 eV lower, in the bulk or at the boundary, in none of 40 random cases, and on the faces in 1 of 40.", "lab_check": "This sort missed its lab check, of segregation energies in metals. Differences between guests' enthalpies in one metal were off by 0.43 eV, or 139% of their measured size. The median of three of our higher-energy boundaries stood for a polycrystal. Ours is the lowest site's energy at 0 K, while a measurement is made hot, and averages over many sites.", "clean_boundary": {"method": "r²SCAN", "crystal": "fcc", "sigma": 5, "disorientation_deg": 36.87, "energy_J_m2": 1.457, "excess_volume_A": 0.38, "work_of_separation_J_m2": 4.15, "roomiest_hole_radius_A": 2.2, "roomiest_hole_radius_in_the_bulk_A": 1.9, "repeat_in_coincidence_cells": 1, "found_by": "A search of 1,798 trials on interatomic potentials, ranked by the learned PET-MAD, varied the grains' slide, the boundary's number of atoms and its repeat, at the crystal's composition. r²SCAN relaxed the lowest candidates, and this is the lowest of those that ended soundly, or the simplest that ties with it."}, "in_the_perfect_crystal": [{"form": "in place of Rh", "r²SCAN": {"site_without_the_guest": {"neighbours": "12 Rh at a mean 2.69 Å", "Voronoi_volume_A3": 13.7}, "guest_to_neighbours_A": {"Rh": [2.72, 2.72, 2.72, 2.72, 2.72, 2.72, 2.72, 2.72, 2.72, 2.72, 2.72, 2.72]}, "guest_Voronoi_volume_A3": 14.2, "largest_move_of_the_host_A": 0.04, "guest_Bader_charge_e": 1.73}}], "at_the_boundary": [{"form": "in place of Rh, 1.8 Å from the plane", "such_places_per_nm2": 6.19, "r²SCAN": {"site_without_the_guest": {"neighbours": "11 Rh at a mean 2.71 Å", "Voronoi_volume_A3": 15.0}, "guest_off_that_site_A": 0.37, "guest_to_neighbours_A": {"Rh": [2.68, 2.68, 2.69, 2.7, 2.7, 2.83, 2.85, 2.85, 2.97, 2.97, 3.07, 3.25]}, "guest_Voronoi_volume_A3": 16.3, "largest_move_of_the_host_A": 0.14, "guest_Bader_charge_e": 1.77, "segregation_energy_eV": -0.63}}, {"form": "in place of Rh, on the plane (the roomiest site)", "such_places_per_nm2": 6.19, "r²SCAN": {"site_without_the_guest": {"neighbours": "12 Rh at a mean 2.81 Å", "Voronoi_volume_A3": 16.2}, "guest_to_neighbours_A": {"Rh": [2.8, 2.8, 2.81, 2.81, 2.84, 2.84, 2.84, 2.86, 2.86, 2.87, 2.87, 2.87]}, "guest_Voronoi_volume_A3": 16.8, "largest_move_of_the_host_A": 0.06, "guest_Bader_charge_e": 1.77, "segregation_energy_eV": -0.62}}, {"form": "in place of Rh, 1.9 Å from the plane", "such_places_per_nm2": 6.19, "r²SCAN": {"site_without_the_guest": {"neighbours": "11 Rh at a mean 2.70 Å", "Voronoi_volume_A3": 15.0}, "guest_off_that_site_A": 0.35, "guest_to_neighbours_A": {"Rh": [2.68, 2.68, 2.69, 2.69, 2.7, 2.82, 2.84, 2.84, 2.95, 2.95, 3.05, 3.28]}, "guest_Voronoi_volume_A3": 16.3, "largest_move_of_the_host_A": 0.15, "guest_Bader_charge_e": 1.77, "segregation_energy_eV": -0.58}}, {"form": "in place of Rh, 2.8 Å from the plane", "such_places_per_nm2": 6.19, "r²SCAN": {"site_without_the_guest": {"neighbours": "12 Rh at a mean 2.69 Å", "Voronoi_volume_A3": 13.8}, "guest_to_neighbours_A": {"Rh": [2.65, 2.65, 2.7, 2.71, 2.73, 2.74, 2.78, 2.78, 2.78, 2.78, 2.83, 2.87]}, "guest_Voronoi_volume_A3": 14.7, "largest_move_of_the_host_A": 0.14, "guest_Bader_charge_e": 1.73, "segregation_energy_eV": -0.21}}, {"form": "in place of Rh, 2.7 Å from the plane (the tightest site)", "such_places_per_nm2": 6.19, "r²SCAN": {"site_without_the_guest": {"neighbours": "12 Rh at a mean 2.69 Å", "Voronoi_volume_A3": 13.7}, "guest_to_neighbours_A": {"Rh": [2.64, 2.64, 2.71, 2.71, 2.73, 2.75, 2.77, 2.77, 2.78, 2.78, 2.82, 2.86]}, "guest_Voronoi_volume_A3": 14.6, "largest_move_of_the_host_A": 0.15, "guest_Bader_charge_e": 1.73, "segregation_energy_eV": -0.2}}, {"form": "on a site of Rh, whose atom it has pushed into a hole, on the plane", "such_places_per_nm2": 6.19, "r²SCAN": {"site_without_the_guest": {"neighbours": "12 Rh at a mean 2.81 Å", "Voronoi_volume_A3": 16.2}, "guest_to_neighbours_A": {"Rh": [2.66, 2.76, 2.79, 2.8, 2.8, 2.8, 2.8, 2.93, 2.95, 2.96, 2.96, 3.0, 3.0]}, "guest_Voronoi_volume_A3": 16.4, "largest_move_of_the_host_but_for_the_pushed_atom_A": 0.36, "guest_Bader_charge_e": 1.78, "segregation_energy_eV": 0.53}}], "lowest_form": {"segregation_energy_eV": {"r²SCAN": -0.63, "PBEsol": -0.7, "RPBE": -0.57}, "agreement": "The methods agree on the sign. In r²SCAN, PBEsol and RPBE the boundary binds the guest. They span 0.13 eV, or 19% of the largest."}, "cohesion": {"method": "The cell is parted at the weakest cut that was found for the clean boundary (others may be as weak) by 13 Å of vacuum, with a dipole correction, and relaxed. The change in the work of separation is the guest's energy on the faces less that in its lowest form at the boundary (Rice and Wang's measure), so a positive one strengthens it and a negative one embrittles it. This is ideal brittle parting, with no plasticity, and it matters only as far as the guest gathers there. r²SCAN relaxed 4 of the potential's forms on the faces.", "lab_check": "This sort passed its lab check, of the sign of a guest's effect on cohesion in metals. Most of those measurements are loose, and the size of the change is unchecked.", "doubts": ["Some of these results are doubtful; see the notes after them."], "with_the_guest_in_its_lowest_form_on_or_just_under_either_face": {"form": "in place of Rh, in the outermost plane of a face", "r²SCAN": {"site_without_the_guest": {"neighbours": "6 Rh at a mean 2.62 Å"}, "guest_to_neighbours_A": {"Rh": [2.63, 2.63, 2.64, 2.66, 2.67, 2.79]}, "largest_move_of_the_host_A": 0.07, "guest_Bader_charge_e": 1.57, "change_in_work_function_eV": -0.43, "segregation_energy_eV": -0.48}, "change_in_work_of_separation_eV_per_guest": {"r²SCAN": 0.14, "PBEsol": 0.02, "RPBE": 0.3}, "at_this_coverage": {"r²SCAN": {"J_m2": 0.03, "percent_of_the_clean_work": 0.7}}, "agreement": "In r²SCAN and RPBE it raises the work of separation of the boundary. In PBEsol the value is within 0.05 eV of zero. They span 0.28 eV, or 93% of the largest."}, "with_the_guest_left_where_that_cut_finds_it": "That cut misses the guest, which stays 1.3 Å under a face.", "notes_on_the_results": {"doubts": ["In r²SCAN, on the faces, the cell without the guest is magnetic, which may be an artefact."]}}, "structure": {"about": "The lowest form at the boundary, relaxed in r²SCAN, in Å, from the guest outwards. The boundary is normal to z.", "cell": [[9.502, -4.249, 0.0], [0.0, 8.498, 0.0], [0.0, 0.0, 26.248]], "atoms": "Zr 0.00 0.00 0.00; Rh 0.00 2.66 -0.29; Rh 2.00 -1.77 -0.27; Rh -2.00 -1.77 -0.27; Rh -2.01 0.99 -1.50; Rh 2.01 0.99 -1.50; Rh 0.00 -2.53 1.26; Rh 1.88 1.73 1.25; Rh -1.88 1.73 1.25; Rh 1.89 -0.80 2.14; Rh -1.89 -0.80 2.14; Rh 0.00 0.88 2.94; Rh 0.00 0.16 -3.25; Rh 0.00 -3.23 -1.47; Rh 1.89 -1.55 -2.64; Rh -1.89 -1.55 -2.64; Rh 0.00 2.69 -2.65; Rh 3.79 0.04 0.38; Rh -3.79 0.04 0.38; Rh 0.00 3.42 2.17; Rh 0.00 -1.65 3.81; Rh -3.82 2.56 -0.27; Rh 1.93 -4.22 0.38; Rh -1.93 4.28 0.38; Rh 3.83 -2.52 1.32; Rh -3.83 -2.52 1.32; Rh 0.00 -2.39 -4.20; Rh -1.90 -3.36 2.96; Rh 1.90 -3.36 2.96; Rh 3.78 0.89 2.97; Rh -3.78 0.89 2.97; Rh 1.90 1.85 -4.20; Rh -1.91 1.85 -4.20; Rh 1.90 2.59 3.82; Rh -1.90 2.59 3.82; Rh -3.80 0.15 -3.32; Rh 3.80 0.15 -3.33; Rh 1.89 0.04 4.70; Rh -1.89 0.04 4.70; Rh 3.84 -3.35 -1.48; Rh -3.83 2.71 -2.66; Rh 1.89 -0.67 -5.09; Rh -1.89 -0.67 -5.09; Rh 1.90 -4.10 -3.30; Rh -3.81 3.47 2.17; Rh 3.81 -1.66 3.85; Rh -3.81 -1.66 3.85; Rh 0.00 1.74 5.51; Rh -1.90 4.40 -3.30; Rh 0.00 1.01 -5.89; Rh 3.79 -2.40 -4.21; Rh -3.79 -2.40 -4.21; Rh 0.00 3.58 -5.09; Rh 0.00 -4.20 4.71; Rh 1.90 -2.51 5.49; Rh -1.90 -2.51 5.49; Rh 0.00 -0.81 6.37; Rh -3.84 5.14 -1.48; Rh 3.81 -5.03 2.17; Rh 3.79 1.74 5.49; Rh -3.80 1.74 5.49; Rh 0.00 -1.54 -6.76; Rh 1.90 -3.24 -5.89; Rh -1.90 -3.24 -5.89; Rh 3.82 -5.94 -0.27; Rh 3.80 1.01 -5.89; Rh -3.80 1.01 -5.89; Rh -3.80 3.58 -5.10; Rh 3.80 -4.20 4.71; Rh -3.80 4.30 4.71; Rh 3.83 -5.79 -2.66; Rh 3.80 -0.81 6.38; Rh -3.80 -0.81 6.38; Rh -1.90 3.44 6.38; Rh 1.90 2.71 -6.76; Rh -1.90 2.71 -6.76; Rh 1.90 0.90 7.24; Rh -1.90 0.90 7.24; Rh 1.90 0.15 -7.64; Rh -1.90 0.15 -7.64; Rh 3.80 -1.54 -6.76; Rh -3.80 -1.54 -6.76; Rh 0.00 -3.35 7.24; Rh 3.80 -4.92 -5.10; Rh 1.90 -5.06 6.38; Rh -1.90 -1.66 8.04; Rh 1.90 -1.66 8.04; Rh 0.00 2.58 8.04; Rh 0.00 1.84 -8.43; Rh 0.00 -4.10 -7.64; Rh 3.80 -3.35 7.25; Rh 0.00 0.06 8.93; Rh 1.90 -2.41 -8.42; Rh -1.90 -2.41 -8.42; Rh -3.80 2.58 8.04; Rh 0.00 -0.72 -9.30; Rh 3.80 1.84 -8.43; Rh -3.80 1.84 -8.43; Rh 3.80 -4.10 -7.64; Rh -3.80 4.40 -7.64; Rh -3.80 5.15 7.25; Rh 3.80 0.06 8.93; Rh -3.80 0.07 8.93; Rh 1.90 -4.18 8.93; Rh 3.80 -0.72 -9.30; Rh -3.80 -0.72 -9.30; Rh -1.90 4.31 8.93; Rh -1.90 3.53 -9.30; Rh 0.00 -2.48 9.83; Rh 1.90 1.77 9.83; Rh -1.90 1.77 9.83; Rh 1.90 0.98 -10.17; Rh -1.90 0.98 -10.17; Rh 1.90 -0.76 10.48; Rh -1.90 -0.76 10.48; Rh 3.80 -5.92 8.04; Rh 0.00 -3.27 -10.17; Rh 1.90 -4.97 -9.30; Rh 3.80 -2.48 9.83; Rh -3.80 -2.48 9.83; Rh 0.00 3.49 10.48; Rh 1.90 -1.59 -10.97; Rh -1.90 -1.59 -10.97; Rh 0.00 2.66 -10.97; Rh 3.80 -3.27 -10.17; Rh -3.80 3.49 10.48; Rh 0.00 0.96 11.67; Rh 0.00 0.13 -11.86; Rh -3.80 2.66 -10.97; Rh -3.80 5.23 -10.17; Rh 3.80 -5.01 10.48; Rh 1.90 -3.29 11.67; Rh -1.90 -3.29 11.67; Rh 3.80 0.96 11.67; Rh -3.80 0.96 11.67; Rh 3.80 0.13 -11.86; Rh -3.80 0.13 -11.86; Rh 1.90 -4.12 -11.86; Rh -1.90 4.38 -11.86; Rh 0.00 -2.43 -12.76; Rh 3.80 -5.84 -10.97; Rh 1.90 -0.69 12.85; Rh -1.90 -0.69 12.85; Rh 1.90 1.82 -12.76; Rh -1.90 1.82 -12.76; Rh 0.00 3.56 12.85; Rh 3.80 -2.43 -12.76; Rh -3.80 -2.43 -12.76; Rh -3.80 3.56 12.85; Rh 3.80 -4.94 12.85"}, "run_times": ["relaxations with the learned potential PET-MAD, which propose the guest's sites, 3 runs (108 to 150 atoms): 163 to 189 s each on 16 vCPUs (AMD EPYC, Intel Xeon).", "r²SCAN relaxation, 3 runs (108 to 109 atoms): 100 to 554 s each on 8 vCPUs (AMD EPYC).", "r²SCAN single point, with a search for lower electronic states, in the DFT code, 2 runs (108 to 150 atoms): 33 to 62 s each on one H200.", "r²SCAN single point, with a search for lower electronic states, in the DFT code, 7 runs (108 to 151 atoms): 517 to 2,006 s each on 16 vCPUs (AMD EPYC, Intel Xeon).", "PBEsol stresses of the perfect crystal, for its lattice, in the DFT code (1 atoms): 6 s on 16 vCPUs (AMD EPYC).", "PBEsol single point, with a search for lower electronic states, in the DFT code, 2 runs (108 atoms): 144 to 209 s each on 8 vCPUs (AMD EPYC).", "RPBE stresses of the perfect crystal, for its lattice, in the DFT code (1 atoms): 5 s on 16 vCPUs (AMD EPYC).", "RPBE single point, with a search for lower electronic states, in the DFT code, 2 runs (108 atoms): 247 to 941 s each on 8 vCPUs (AMD EPYC, Intel Xeon).", "r²SCAN relaxation, 2 runs (150 atoms): 11 to 33 s each on one H200.", "r²SCAN relaxation, 12 runs (150 to 151 atoms): 186 to 5,691 s each on 16 vCPUs (AMD EPYC, Intel Xeon).", "PBEsol single point, with a search for lower electronic states, in the DFT code, 2 runs (150 atoms): 630 to 1,067 s each on 16 vCPUs (AMD EPYC, Intel Xeon).", "RPBE single point, with a search for lower electronic states, in the DFT code, 2 runs (150 atoms): 622 to 758 s each on 16 vCPUs (AMD EPYC).", "r²SCAN single point, with a search for lower electronic states, in the DFT code, 4 runs (150 atoms): 191 to 360 s each on one H100.", "PBEsol single point, with a search for lower electronic states, in the DFT code, 2 runs (150 atoms): 38 to 42 s each on one H100.", "PBEsol single point, with a search for lower electronic states, in the DFT code (150 atoms): 38 s on one H200.", "RPBE single point, with a search for lower electronic states, in the DFT code, 2 runs (150 atoms): 41 to 42 s each on one H100.", "RPBE single point, with a search for lower electronic states, in the DFT code (150 atoms): 35 s on one H200."]}